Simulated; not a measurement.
{"material": "Pmmn RuB₂(001) on P6₃mc AlN(11-20)", "family": "metals on semiconductors and insulators", "design": {"substrate": "AlN", "film": "RuB2", "fit": 1}, "method": "One abrupt interface between two stoichiometric slabs in vacuum, at 0 K, with the film strained to the substrate. Indices are on the axes of each space group's standard setting. Each crystal was relaxed beforehand in r²SCAN+rVV10 in VASP. The learned potential PET-MAD ranked its faces and endings, and with D3 chose the arrangement, and but for magnetic metals and some other magnets set the film's thinning and inner displacements and each slab's far face, which DFT holds as they are. r²SCAN+rVV10 in our DFT code (PAW, 480 eV, dipole correction) relaxed up to 6 Å on each side of the interface, and the same atoms of each slab alone, for up to three pairs of endings. The values are those of the pair with the highest work of separation less the cost of its two cuts, which is the potential's less what the bare slabs gain in DFT. Band edges are those of the unstrained bulk crystals in HSE06, plus any spin–orbit shift from r²SCAN in VASP, lined up by the atoms' potentials in each slab's middle, and followed to the interface along any field there.", "check_against_measurements": {"summary": "The barriers were compared with published measurements on 249 pairs, whatever face was measured and with a pair's two barriers related by its measured gap, and were 0.45 eV off for electrons and 0.53 for holes (root mean square), with the largest misses on wide gaps. Their differences between two substrates under one metal beat predicting none, though for electrons only narrowly without the gaps of over 5 eV, but those between two metals on one substrate didn't: they were 0.44 eV off against 0.38, though 70% of those measured at 0.2 eV or more had the right sign. The works were compared with those of 62 pairs, mostly from liquid drops on ceramics or glass and then raised by 28% (the median by which the solid metals' calculated surface energies exceed their liquids' measured surface tensions), and were 0.76 J/m² too high on average, most of all on nitrides, SiC and diamond, and their differences were worse than predicting none (1.04 against 0.54 J/m²). The dipole is unchecked. Where two metals' barriers were calculated to differ by 0.65 eV or more, the measured difference was typically a third of that, so a ranking of metals is the calculation's, and may not hold in real contacts. The 25 electron barriers that were calculated at 0.6 eV or less, with 1.5 eV or more for holes, were 0.5 eV too low on average. About a fifth of the library was added after this comparison: most of its magnets, ordered alloys and semimetals, every crystal of over 24 atoms, and those with Pr, Nd or a noble gas. Eleven electron barriers with those metals, seven of them Cr's, were then 0.77 eV off, or 0.43 without Cr on BN, which was 2.2 eV too low. Three more were stopped unfinished.", "properties": {"electron barrier": {"bar": "missed, with an error in a change of substrate of 0.63 eV, against a bar of 0.40 and 1.31 for predicting no change", "least_change_taken_as_resolved": "0.65 eV"}, "hole barrier": {"bar": "missed, with an error in a change of substrate of 0.80 eV, against a bar of 0.40 and 1.71 for predicting no change", "least_change_taken_as_resolved": "0.8 eV"}}, "failed": {"a barrier's change between two metals on one substrate": "an error of 0.44 eV, against a bar of 0.40 and 0.38 for predicting no change", "work of separation": "an error in a change of 1.04 J/m², against a bar of 0.45 and 0.54 for predicting no change"}}, "known_limit": "Against measurements of liquid metals on crystals with a gap, this method's works of separation did worse than predicting no change. They are those of ideal, clean faces, and can be many times the measured ones, above all on diamond, SiC and nitrides.", "warnings": ["Nothing tests how far the two crystals would react in time, or whether this interface could be grown. Other faces, endings or oxygen contents can give very different values."], "substrate": {"formula": "AlN", "space_group": "P6_3mc", "lattice_lengths_A": [3.102, 3.102, 4.972], "face": "(11-20)", "cells_in_the_ending": 1, "outer_planes_before_relaxing": "Al₂N₂, Al₂N₂ at 1.6 Å", "on_the_relaxed_bare_face": "each element's outermost atom lies at a depth of 0.0 Å for N and 0.2 Å for Al", "hse06_gap_eV": 5.64, "r2scan_rvv10_gap_without_spin_orbit_coupling_eV": 4.88, "spin_orbit_coupling_included": false, "bare_ionisation_energy_eV": 6.84, "bare_electron_affinity_eV": 1.2}, "film": {"formula": "RuB2", "space_group": "Pmmn", "lattice_lengths_A": [2.861, 4.645, 4.038], "face": "(001)", "cells_in_the_ending": 1, "outer_planes_before_relaxing": "Ru, B₂ at 0.8 Å, B₂ at 2.0 Å, Ru at 2.8 Å", "on_the_relaxed_bare_face": "each element's outermost atom lies at a depth of 0.0 Å for Ru and 0.7 Å for B", "note": "The lattice lengths are the unstrained crystal's, and the bare levels the strained film's.", "bare_work_function_eV": 3.67}, "fit": "4 cells of RuB₂(001) on 2 of AlN(11-20), with [110] along [1-100], in 53.4 Å² and 168 atoms; the film is strained by +3.6% and −3.0% in the plane and +0.0% along its normal", "values": {"electron_barrier_eV": 3.06, "hole_barrier_eV": 2.58, "work_of_separation_J_per_m2": 1.99, "shortest_distance_across_A": 2.16, "interface_dipole_eV": -0.59}, "standard_errors": {}, "definitions": {"electron_barrier_eV": "The substrate's conduction edge less the Fermi level.", "hole_barrier_eV": "The Fermi level less the substrate's valence edge.", "work_of_separation_J_per_m2": "The energy to part the interface into two relaxed slabs, with the film still strained.", "shortest_distance_across_A": "The shortest distance between an atom of the substrate and one of the film.", "interface_dipole_eV": "How far joining raises the film's levels against the substrate's, from where a common vacuum level puts them."}, "search": ["the learned potential PET-MAD, with D3's dispersion, relaxed 32 placings, and has a work of separation of 2.20 J/m² for this one", "AlN ends, before relaxing and in one cell of its face, in Al₂N₂, Al₂N₂ at 1.6 Å", "RuB₂ ends, before relaxing and in one cell of its face, in Ru, B₂ at 0.8 Å, B₂ at 2.0 Å, Ru at 2.8 Å"], "other_endings": [], "bonding": "shortest distance across 2.16 Å (Ru–N, the film's atom first); contacts within 1.17 times their covalent radii and 0.7 Å of both atoms' shortest: Ru–N 7.5 per nm² at 2.16–2.44 Å, Ru–Al 11.2 per nm² at 2.43–2.89 Å", "structure": {"cell_A": [[0.0, 5.372, 0.0], [-9.944, 0.0, 0.0], [0.0, 0.0, 43.2]], "symbols": "Al Al N N Al Al N N Al Al N N Al Al N N Al Al N N Al Al N N Al Al N N Al Al N N Al Al N N Al Al N N Al Al N N Al Al N N Al Al N N Al Al N N Al Al N N Al Al N N Al Al N N Al Al N N Al Al N N Al Al N N Al Al N N Al Al N N Al Al N N Al Al N N Ru B B B B Ru Ru B B B B Ru Ru B B B B Ru Ru B B B B Ru Ru B B B B Ru Ru B B B B Ru Ru B B B B Ru Ru B B B B Ru Ru B B B B Ru Ru B B B B Ru Ru B B B B Ru Ru B B B B Ru", "substrate_atoms": 96, "positions_from_the_learned_potential_A": [[-0.1, 0.73, 7.0], [-2.59, 4.64, 7.0], [-1.86, 0.9, 6.83], [-4.35, 4.48, 6.83], [-9.94, 3.57, 8.31], [-2.48, 1.8, 8.31], [-1.89, 3.58, 8.35], [-4.38, 1.79, 8.35], [-0.01, 0.89, 9.93], [-2.49, 4.48, 9.92], [-1.91, 0.91, 9.91], [-4.39, 4.47, 9.91], [-0.01, 3.58, 11.46], [-2.49, 1.79, 11.46], [-1.9, 3.58, 11.46], [-4.39, 1.79, 11.46], [-0.01, 0.9, 13.01], [-2.49, 4.48, 13.01], [-1.91, 0.9, 13.01], [-4.39, 4.48, 13.01], [-0.01, 3.58, 14.56], [-2.49, 1.79, 14.56], [-1.91, 3.58, 14.56], [-4.39, 1.79, 14.56], [-0.01, 0.9, 16.11], [-2.49, 4.48, 16.11], [-1.91, 0.9, 16.11], [-4.39, 4.48, 16.11], [-0.01, 3.58, 17.66], [-2.49, 1.79, 17.66], [-1.91, 3.58, 17.66], [-4.39, 1.79, 17.66], [-0.02, 0.9, 19.2], [-2.5, 4.48, 19.2], [-1.91, 0.9, 19.22], [-4.4, 4.47, 19.23], [-0.0, 3.61, 20.71], [-2.5, 1.8, 20.77], [-1.91, 3.6, 20.76], [-4.4, 1.77, 20.78], [-0.03, 0.94, 22.29], [-2.55, 4.51, 22.29], [-1.9, 0.9, 22.33], [-4.42, 4.46, 22.36], [-0.16, 3.63, 23.59], [-2.41, 1.81, 23.88], [-1.97, 3.6, 23.77], [-4.26, 1.77, 23.8], [-5.07, 0.73, 7.0], [-7.56, 4.64, 7.0], [-6.84, 0.9, 6.83], [-9.32, 4.48, 6.83], [-4.97, 3.57, 8.31], [-7.46, 1.8, 8.31], [-6.87, 3.58, 8.35], [-9.35, 1.79, 8.35], [-4.98, 0.89, 9.93], [-7.47, 4.48, 9.92], [-6.88, 0.91, 9.91], [-9.37, 4.47, 9.91], [-4.98, 3.58, 11.46], [-7.47, 1.79, 11.46], [-6.88, 3.58, 11.46], [-9.36, 1.79, 11.46], [-4.98, 0.9, 13.01], [-7.47, 4.48, 13.01], [-6.88, 0.9, 13.01], [-9.36, 4.48, 13.01], [-4.98, 3.58, 14.56], [-7.47, 1.79, 14.56], [-6.88, 3.58, 14.56], [-9.36, 1.79, 14.56], [-4.98, 0.9, 16.11], [-7.47, 4.48, 16.11], [-6.88, 0.9, 16.11], [-9.36, 4.48, 16.11], [-4.98, 3.58, 17.66], [-7.47, 1.79, 17.66], [-6.88, 3.58, 17.66], [-9.36, 1.79, 17.66], [-4.97, 0.89, 19.21], [-7.46, 4.47, 19.21], [-6.87, 0.88, 19.19], [-9.36, 4.49, 19.19], [-4.99, 3.56, 20.77], [-7.46, 1.77, 20.71], [-6.88, 3.56, 20.77], [-9.36, 1.82, 20.74], [-4.97, 0.88, 22.35], [-7.43, 4.43, 22.35], [-6.87, 0.83, 22.27], [-9.33, 4.56, 22.25], [-4.91, 3.5, 23.9], [-7.62, 1.84, 23.58], [-6.76, 3.44, 23.83], [-9.4, 1.97, 23.74], [-1.61, 2.01, 36.37], [-1.14, 0.04, 35.71], [-9.53, 2.63, 35.71], [-2.12, 1.21, 34.55], [-1.09, 2.8, 34.55], [-1.61, 4.69, 33.67], [-1.6, 2.0, 32.49], [-1.1, 0.09, 31.64], [-9.56, 2.58, 31.64], [-2.11, 1.23, 30.53], [-1.11, 2.77, 30.53], [-1.61, 4.69, 29.67], [-1.61, 1.99, 28.46], [-1.1, 0.1, 27.57], [-9.57, 2.53, 27.62], [-2.04, 1.25, 26.36], [-1.1, 2.72, 26.47], [-1.61, 4.62, 25.65], [-4.09, 3.35, 36.37], [-3.62, 1.38, 35.71], [-2.08, 3.98, 35.71], [-4.61, 2.56, 34.55], [-3.58, 4.14, 34.55], [-4.09, 0.66, 33.67], [-4.09, 3.35, 32.49], [-3.59, 1.43, 31.64], [-2.11, 3.92, 31.64], [-4.59, 2.58, 30.53], [-3.59, 4.12, 30.53], [-4.09, 0.67, 29.67], [-4.06, 3.37, 28.48], [-3.58, 1.45, 27.56], [-2.11, 3.91, 27.56], [-4.58, 2.67, 26.48], [-3.68, 4.15, 26.4], [-4.13, 0.74, 25.68], [-6.58, 4.69, 36.37], [-6.11, 2.72, 35.71], [-4.56, 5.32, 35.71], [-7.1, 3.9, 34.55], [-6.06, 0.11, 34.55], [-6.58, 2.01, 33.67], [-6.57, 4.69, 32.49], [-6.08, 2.77, 31.64], [-4.59, 5.26, 31.64], [-7.08, 3.92, 30.53], [-6.08, 0.09, 30.53], [-6.57, 2.01, 29.69], [-6.56, 4.71, 28.53], [-6.05, 2.8, 27.68], [-4.59, 5.27, 27.6], [-7.05, 3.98, 26.57], [-6.13, 0.09, 26.5], [-6.57, 2.07, 25.81], [-9.07, 0.66, 36.37], [-8.6, 4.07, 35.71], [-7.05, 1.29, 35.71], [-9.58, 5.24, 34.55], [-8.55, 1.46, 34.55], [-9.07, 3.35, 33.67], [-9.06, 0.66, 32.49], [-8.56, 4.12, 31.64], [-7.08, 1.24, 31.64], [-9.56, 5.26, 30.53], [-8.56, 1.43, 30.53], [-9.07, 3.34, 29.68], [-9.07, 0.64, 28.51], [-8.56, 4.12, 27.63], [-7.07, 1.23, 27.66], [-9.53, 5.24, 26.48], [-8.55, 1.3, 26.49], [-9.0, 3.24, 25.75]], "relaxed_positions_A": [[-0.1, 0.73, 7.0], [-2.59, 4.64, 7.0], [-1.86, 0.9, 6.83], [-4.35, 4.48, 6.83], [-9.94, 3.57, 8.31], [-2.48, 1.8, 8.31], [-1.89, 3.58, 8.35], [-4.38, 1.79, 8.35], [-0.01, 0.89, 9.93], [-2.49, 4.48, 9.92], [-1.91, 0.91, 9.91], [-4.39, 4.47, 9.91], [-0.01, 3.58, 11.46], [-2.49, 1.79, 11.46], [-1.9, 3.58, 11.46], [-4.39, 1.79, 11.46], [-0.01, 0.9, 13.01], [-2.49, 4.48, 13.01], [-1.91, 0.9, 13.01], [-4.39, 4.48, 13.01], [-0.01, 3.58, 14.56], [-2.49, 1.79, 14.56], [-1.91, 3.58, 14.56], [-4.39, 1.79, 14.56], [-0.01, 0.9, 16.11], [-2.49, 4.48, 16.11], [-1.91, 0.9, 16.11], [-4.39, 4.48, 16.11], [-0.01, 3.58, 17.66], [-2.49, 1.79, 17.66], [-1.91, 3.58, 17.66], [-4.39, 1.79, 17.66], [-0.02, 0.9, 19.2], [-2.5, 4.48, 19.21], [-1.92, 0.9, 19.22], [-4.4, 4.46, 19.23], [-0.01, 3.6, 20.72], [-2.5, 1.8, 20.78], [-1.91, 3.6, 20.77], [-4.4, 1.77, 20.78], [-0.02, 0.94, 22.3], [-2.55, 4.52, 22.31], [-1.89, 0.91, 22.33], [-4.42, 4.45, 22.37], [-0.15, 3.6, 23.59], [-2.4, 1.83, 23.91], [-1.95, 3.63, 23.8], [-4.24, 1.77, 23.8], [-5.07, 0.73, 7.0], [-7.56, 4.64, 7.0], [-6.84, 0.9, 6.83], [-9.32, 4.48, 6.83], [-4.97, 3.57, 8.31], [-7.46, 1.8, 8.31], [-6.87, 3.58, 8.35], [-9.35, 1.79, 8.35], [-4.98, 0.89, 9.93], [-7.47, 4.48, 9.92], [-6.88, 0.91, 9.91], [-9.37, 4.47, 9.91], [-4.98, 3.58, 11.46], [-7.47, 1.79, 11.46], [-6.88, 3.58, 11.46], [-9.36, 1.79, 11.46], [-4.98, 0.9, 13.01], [-7.47, 4.48, 13.01], [-6.88, 0.9, 13.01], [-9.36, 4.48, 13.01], [-4.98, 3.58, 14.56], [-7.47, 1.79, 14.56], [-6.88, 3.58, 14.56], [-9.36, 1.79, 14.56], [-4.98, 0.9, 16.11], [-7.47, 4.48, 16.11], [-6.88, 0.9, 16.11], [-9.36, 4.48, 16.11], [-4.98, 3.58, 17.66], [-7.47, 1.79, 17.66], [-6.88, 3.58, 17.66], [-9.36, 1.79, 17.66], [-4.98, 0.89, 19.22], [-7.46, 4.46, 19.22], [-6.87, 0.88, 19.2], [-9.36, 4.49, 19.19], [-4.99, 3.56, 20.79], [-7.47, 1.76, 20.74], [-6.88, 3.54, 20.76], [-9.37, 1.81, 20.73], [-4.98, 0.87, 22.36], [-7.43, 4.4, 22.37], [-6.87, 0.81, 22.28], [-9.33, 4.55, 22.24], [-4.94, 3.47, 23.93], [-7.61, 1.73, 23.69], [-6.79, 3.39, 23.84], [-9.41, 1.94, 23.75], [-1.57, 2.05, 36.4], [-1.1, 0.08, 35.74], [-9.49, 2.68, 35.74], [-2.08, 1.26, 34.58], [-1.05, 2.84, 34.58], [-1.57, 4.73, 33.7], [-1.56, 2.05, 32.52], [-1.06, 0.13, 31.67], [-9.52, 2.62, 31.67], [-2.07, 1.28, 30.55], [-1.07, 2.82, 30.56], [-1.56, 4.74, 29.69], [-1.58, 2.03, 28.47], [-1.07, 0.13, 27.6], [-9.53, 2.56, 27.63], [-2.01, 1.29, 26.38], [-1.07, 2.76, 26.48], [-1.56, 4.68, 25.67], [-4.05, 3.39, 36.4], [-3.58, 1.42, 35.74], [-2.04, 4.02, 35.74], [-4.57, 2.6, 34.58], [-3.54, 4.18, 34.58], [-4.05, 0.7, 33.7], [-4.05, 3.39, 32.52], [-3.55, 1.47, 31.67], [-2.07, 3.96, 31.67], [-4.55, 2.62, 30.55], [-3.55, 4.16, 30.56], [-4.05, 0.7, 29.7], [-4.02, 3.41, 28.5], [-3.55, 1.49, 27.58], [-2.07, 3.96, 27.57], [-4.57, 2.73, 26.5], [-3.64, 4.19, 26.43], [-4.14, 0.76, 25.71], [-6.54, 4.73, 36.4], [-6.07, 2.77, 35.74], [-4.52, 5.36, 35.74], [-7.06, 3.94, 34.58], [-6.02, 0.15, 34.58], [-6.54, 2.05, 33.7], [-6.53, 4.73, 32.52], [-6.04, 2.82, 31.67], [-4.55, 5.31, 31.67], [-7.04, 3.96, 30.55], [-6.04, 0.13, 30.56], [-6.53, 2.05, 29.72], [-6.53, 4.75, 28.56], [-6.02, 2.85, 27.71], [-4.57, 5.32, 27.64], [-7.0, 4.01, 26.6], [-6.12, 0.12, 26.51], [-6.57, 2.1, 25.85], [-9.03, 0.7, 36.4], [-8.56, 4.11, 35.74], [-7.01, 1.33, 35.74], [-9.54, 5.28, 34.58], [-8.51, 1.5, 34.58], [-9.03, 3.39, 33.7], [-9.02, 0.7, 32.52], [-8.52, 4.16, 31.67], [-7.04, 1.28, 31.67], [-9.52, 5.3, 30.55], [-8.52, 1.47, 30.56], [-9.03, 3.38, 29.71], [-9.05, 0.67, 28.52], [-8.54, 4.14, 27.66], [-7.04, 1.27, 27.69], [-9.5, 5.26, 26.48], [-8.53, 1.3, 26.47], [-8.94, 3.27, 25.75]], "largest_force_eV_per_A": 0.053}, "run_times": ["structure search with the learned potential PET-MAD and D3 (168 atoms): 352 s on 16 vCPUs (AMD EPYC).", "r²SCAN+rVV10 potentials and edges of a bulk crystal in our DFT code (4 atoms): 4 s on 16 vCPUs (AMD EPYC).", "HSE06 band edges of a bulk crystal in our DFT code (4 atoms): 8 s on 16 vCPUs (Intel Xeon).", "r²SCAN+rVV10 relaxation of a slab in our DFT code, 3 runs (72 to 168 atoms): 32 to 384 s each on 16 vCPUs (AMD EPYC).", "r²SCAN+rVV10 single point of a slab in our DFT code, 3 runs (72 to 168 atoms): 31 to 294 s each on 16 vCPUs (AMD EPYC)."]}